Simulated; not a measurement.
{"property": "wetting of a surface by a metal: the energies of its first pseudomorphic layers", "metal": "Os", "substrate": "Au(110)", "series": ["Whole layers on Au(110), by the metal", "Whole layers of Os, by the substrate"], "slab": "The slab was cut from the bulk crystal, and its lowest 3 atoms are held. Its cell has 11 atoms.", "method": "Plane-wave PAW DFT, with a dipole correction, a 17×12 k-mesh shifted off Γ and 0.15 eV of Gaussian smearing, from which the energies are extrapolated to none. r²SCAN+rVV10 (cutoff 570 eV) chose the structures. PBEsol (420 eV), rev-vdW-DF2 (420 eV) and RPBE (420 eV) relaxed those again wherever they give a value, with no wider search. Each of these has its own lattice constant. In the DFT code each final energy had a search for lower electronic states with collinear spins, which doesn't try every magnetic order. There is no spin–orbit, zero-point or thermal term, and no vibrations were calculated. The free atom is in each method's lowest state, which needn't be the real atom's.", "search": "Each layer has one atom in the face's smallest cell. It was relaxed from each deep hollow of the best stack so far. The stacks of two and three were also built whole on the clean slab, with each layer in either of its two deepest places, and relaxed. Each method then relaxed the best again from a shifted start with no symmetry, while the other places may be saddles. The buried layer began as the first, with its atom and the substrate's top one swapped. The face's smallest cell allows nothing with a longer period, such as a slightly denser or looser layer, a dislocation, a ripple, or an alloy or antiferromagnetic order within a layer, any of which could lie lower. The clean face is unreconstructed too, which favours wetting where the real one reconstructs.", "definitions": "A layer's energy is the best stack's with it less the best without it, for each atom, over the unstrained bulk metal. If the first is negative, a whole layer is lower than large islands on this bare surface, so the metal wets it in equilibrium. If it's positive, this pseudomorphic layer alone doesn't wet.", "known_errors": "This method missed our own mark against measurements. In r²SCAN+rVV10 the first layer's sign gave the observed growth in 29 of 35 pairs, and wrongly said 'wets' in 1 and 'does not wet' in 5, while guessing that metals alone are wetted gets 29. Most of the latter misses are cobalt's. Real growth needn't be in equilibrium, and no nitride or carbide was among those pairs. On twelve of their own faces, metals' layers, which should be zero, were within 0.04 eV of it (about 1% of their cohesive energies). The smallest cell can hold a layer that isn't stable. ", "doubts": ["Some of these results are doubtful; see the notes after them."], "layers'_energies_over_the_bulk_metal_eV": {"layer 1": {"r²SCAN+rVV10": 3.14, "PBEsol": 3.16, "rev-vdW-DF2": 3.08, "RPBE": 3.06}, "layer 2": {"r²SCAN+rVV10": 0.05, "PBEsol": -0.09, "rev-vdW-DF2": -0.01, "RPBE": 0.16}, "layer 3": {"r²SCAN+rVV10": 0.61, "PBEsol": 0.59, "rev-vdW-DF2": 0.52, "RPBE": 0.43}}, "agreement_on_the_sign": {"layer 1": "all 4 methods agree", "layer 2": "the methods disagree", "layer 3": "all 4 methods agree"}, "first_layer's_change_of_the_surface_energy_J_per_m2": {"r²SCAN+rVV10": 4.24, "PBEsol": 4.3, "rev-vdW-DF2": 4.09, "RPBE": 3.93}, "first_layer's_binding_against_free_atoms_eV": {"r²SCAN+rVV10": 5.42, "PBEsol": 6.3, "rev-vdW-DF2": 5.63, "RPBE": 4.54}, "first_layer_buried_under_the_substrate's_top_layer_over_lying_on_it_eV": {"r²SCAN+rVV10": -0.66, "PBEsol": -0.77, "rev-vdW-DF2": -0.66, "RPBE": -0.56}, "free_atom's_unpaired_electrons": {"r²SCAN+rVV10": 4.0, "PBEsol": 4.0, "rev-vdW-DF2": 4.0, "RPBE": 4.0}, "bulk_metal_cohesive_energy_eV": {"r²SCAN+rVV10": 8.56, "PBEsol": 9.46, "rev-vdW-DF2": 8.71, "RPBE": 7.59}, "in_r²SCAN+rVV10": {"surface_cell_ang": [[2.9, 0.0], [0.0, 4.101]], "bulk_metal": "hcp, with a = 2.731 Å and c = 4.309 Å", "principal_strains_of_the_layers_percent": {"against fcc (110) at the same volume per atom": [7.4, 7.4]}, "clean_slab": {"work_function_eV": 4.99}, "with 1 layer": {"neighbours_beneath_from_the_first_layer_up": ["4 Au at 2.67 Å and 1 Au at 2.69 Å, and straight above Au at a depth of 2.69 Å"], "bader_charges_from_the_first_layer_up_e": [0.24], "Hirshfeld_moments_from_the_first_layer_up_muB": [1.98], "top_layer's_d_band_centre_within_-10_to_8_eV_of_the_Fermi_level_eV": -1.32, "work_function_eV": 4.74, "atoms_ang": ["Au 0.000 0.000 2.000", "Au 1.450 2.050 3.450", "Au 0.000 0.000 4.900", "Au 1.450 2.050 6.352", "Au 0.000 0.000 7.804", "Au 1.450 2.050 9.253", "Au 0.000 0.000 10.706", "Au 1.450 2.050 12.154", "Au 0.000 0.000 13.626", "Au 1.450 2.050 15.012", "Au 0.000 0.000 16.806", "Os 1.450 2.050 17.706"]}, "with 2 layers": {"neighbours_beneath_from_the_first_layer_up": ["2 Au at 3.04 Å, 1 Au at 3.05 Å and 2 Au at 3.06 Å, and straight above Au at a depth of 3.05 Å", "2 Os at 2.58 Å, 1 Au at 2.61 Å and 2 Os at 2.75 Å"], "best_stack_grown_layer_by_layer_over_this_one_eV": 0.37, "bader_charges_from_the_first_layer_up_e": [0.06, 0.04], "Hirshfeld_moments_from_the_first_layer_up_muB": [0.24, 0.35], "top_layer's_d_band_centre_within_-10_to_8_eV_of_the_Fermi_level_eV": -1.4, "work_function_eV": 5.17, "atoms_ang": ["Au 0.000 0.000 2.000", "Au 1.450 2.050 3.450", "Au 0.000 0.000 4.900", "Au 1.450 2.050 6.349", "Au 0.000 0.000 7.807", "Au 1.450 2.050 9.252", "Au 0.001 0.000 10.707", "Au 1.450 2.050 12.164", "Au -0.001 0.000 13.590", "Au 1.458 2.050 15.095", "Au 0.008 0.000 16.417", "Os -1.422 2.051 18.146", "Os 3.080 4.101 19.021"]}, "with 3 layers": {"neighbours_beneath_from_the_first_layer_up": ["1 Au at 2.77 Å and 4 Au at 2.83 Å, and straight above Au at a depth of 2.77 Å", "2 Os at 2.53 Å", "6 Os at 2.60 Å"], "bader_charges_from_the_first_layer_up_e": [0.19, 0.08, -0.1], "Hirshfeld_moments_from_the_first_layer_up_muB": [0.0, 0.0, 0.0], "top_layer's_d_band_centre_within_-10_to_8_eV_of_the_Fermi_level_eV": -1.77, "work_function_eV": 4.96, "atoms_ang": ["Au 0.000 0.000 2.000", "Au 1.450 2.050 3.450", "Au 0.000 0.000 4.900", "Au 1.450 2.051 6.349", "Au 0.000 0.002 7.805", "Au 1.450 2.054 9.250", "Au 0.000 0.005 10.703", "Au 1.450 2.057 12.157", "Au 0.000 0.008 13.599", "Au 1.450 2.059 15.053", "Au 0.000 0.010 16.522", "Os 1.450 2.062 17.823", "Os 1.450 4.112 19.310", "Os 2.900 6.163 19.981"]}, "with the buried layer": {"top_atoms_ang": ["Au 0.000 0.000 13.626", "Au 1.450 2.050 15.012", "Os 0.000 0.000 16.513", "Au 1.450 2.050 17.740"]}}, "notes_on_the_results": {"doubts": ["In r²SCAN+rVV10's stack of 3, the upper two layers differ in height by only 0.67 Å, and so are really one denser, buckled layer. The misfit strain of the open face doesn't describe it, and an energy that uses this stack includes that change of structure.", "Under the stack of 1 an atom of the substrate moved by 0.4 Å in r²SCAN+rVV10, 0.5 Å in PBEsol, 0.5 Å in rev-vdW-DF2 and 0.6 Å in RPBE, so the energy there includes a change of the substrate itself."]}, "run_times": ["r²SCAN+rVV10 relaxation of a bulk metal in the DFT code, 2 runs (1 to 2 atoms): 8 to 18 s each on 8 vCPUs (AMD EPYC).", "r²SCAN+rVV10 relaxation of a clean slab (11 atoms): 105 s on 16 vCPUs (AMD EPYC).", "r²SCAN+rVV10 relaxation of whole layers, with the search for lower states, in the DFT code, 20 runs (12 to 14 atoms): 293 to 2,897 s each on 8 vCPUs (AMD EPYC, AMD EPYC 9755, Intel Xeon).", "r²SCAN+rVV10 relaxation of whole layers from a shifted start, with no symmetry, in the DFT code, 7 runs (12 to 14 atoms): 139 to 2,284 s each on 8 vCPUs (AMD EPYC, Intel Xeon).", "PBEsol relaxation of a bulk metal in the DFT code, 2 runs (1 to 2 atoms): 7 to 9 s each on 8 vCPUs (AMD EPYC).", "PBEsol relaxation of a clean slab (11 atoms): 14 s on 16 vCPUs (AMD EPYC).", "PBEsol relaxation of whole layers, with the search for lower states, in the DFT code, 5 runs (12 to 14 atoms): 118 to 491 s each on 8 vCPUs (AMD EPYC, AMD EPYC 9755).", "PBEsol relaxation of whole layers from a shifted start, with no symmetry, in the DFT code, 5 runs (12 to 14 atoms): 80 to 173 s each on 8 vCPUs (AMD EPYC, AMD EPYC 9755).", "rev-vdW-DF2 relaxation of a bulk metal in the DFT code, 2 runs (1 to 2 atoms): 7 to 17 s each on 8 vCPUs (AMD EPYC).", "rev-vdW-DF2 relaxation of a clean slab (11 atoms): 14 s on 16 vCPUs (AMD EPYC).", "rev-vdW-DF2 relaxation of whole layers, with the search for lower states, in the DFT code, 5 runs (12 to 14 atoms): 140 to 390 s each on 8 vCPUs (AMD EPYC, AMD EPYC 9755).", "rev-vdW-DF2 relaxation of whole layers from a shifted start, with no symmetry, in the DFT code, 5 runs (12 to 14 atoms): 79 to 323 s each on 8 vCPUs (AMD EPYC, AMD EPYC 9755).", "RPBE relaxation of a bulk metal in the DFT code, 2 runs (1 to 2 atoms): 7 to 9 s each on 8 vCPUs (AMD EPYC).", "RPBE relaxation of a clean slab (11 atoms): 13 s on 16 vCPUs (AMD EPYC).", "RPBE relaxation of whole layers, with the search for lower states, in the DFT code, 6 runs (12 to 14 atoms): 122 to 501 s each on 8 vCPUs (AMD EPYC, AMD EPYC 9755).", "RPBE relaxation of whole layers from a shifted start, with no symmetry, in the DFT code, 5 runs (12 to 14 atoms): 97 to 499 s each on 8 vCPUs (AMD EPYC, AMD EPYC 9755).", "r²SCAN+rVV10 single point of a clean slab, with the search for lower states, in the DFT code (11 atoms): 126 s on 16 vCPUs (AMD EPYC).", "r²SCAN+rVV10 states of a free atom in the DFT code (1 atoms): 363 s on 8 vCPUs (AMD EPYC).", "PBEsol single point of a clean slab, with the search for lower states, in the DFT code (11 atoms): 58 s on 16 vCPUs (AMD EPYC).", "PBEsol states of a free atom in the DFT code (1 atoms): 23 s on 8 vCPUs (AMD EPYC).", "rev-vdW-DF2 single point of a clean slab, with the search for lower states, in the DFT code (11 atoms): 54 s on 16 vCPUs (AMD EPYC).", "rev-vdW-DF2 states of a free atom in the DFT code (1 atoms): 43 s on 8 vCPUs (AMD EPYC).", "RPBE single point of a clean slab, with the search for lower states, in the DFT code (11 atoms): 54 s on 16 vCPUs (AMD EPYC).", "RPBE states of a free atom in the DFT code (1 atoms): 55 s on 8 vCPUs (AMD EPYC)."]}